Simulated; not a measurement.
{"material": "P4₂/mbc PdSe(100) on F-43m BAs(111)B", "family": "junctions of semiconductors and insulators", "design": {"substrate": "BAs", "film": "PdSe", "fit": 1}, "method": "One abrupt interface between two stoichiometric slabs in vacuum, at 0 K, with the film strained to the substrate. Indices are on the axes of each space group's standard setting. Each crystal was relaxed beforehand in r²SCAN+rVV10 in VASP. The learned potential PET-MAD ranked its faces and endings, and with D3 chose the arrangement, and but for magnetic metals and some other magnets set the film's thinning and inner displacements and each slab's far face, which DFT holds as they are. r²SCAN+rVV10 in our DFT code (PAW, 480 eV, dipole correction) relaxed up to 6 Å on each side of the interface, and the same atoms of each slab alone, for up to three pairs of endings. The values are those of the pair with the highest work of separation less the cost of its two cuts, which is the potential's less what the bare slabs gain in DFT. Band edges are those of the unstrained bulk crystals in HSE06, plus any spin–orbit shift from r²SCAN in VASP, lined up by the atoms' potentials in each slab's middle, and followed to the interface along any field there.", "check_against_measurements": {"summary": "The valence offsets were compared with published measurements on 103 pairs, whatever face was measured, and the conduction offsets on 40, many of them derived from measured gaps. They were 0.91 and 0.93 eV off (root mean square). Half of the valence offsets were within 0.38 eV, but 19 missed by over 1 eV, and the worst by 3.9 eV. Sorted afterwards, those with a face that is said to be made neutral by a partly filled plane, or with a warning of a field, did no better than predicting no change, and those with a gap of over 6 eV were about 1.2 eV off. The work and the dipole are unchecked. About a fifth of the library was added after this comparison: most of its magnets, ordered alloys and semimetals, every crystal of over 24 atoms, and those with Pr, Nd or a noble gas.", "properties": {"valence offset": {"bar": "missed, with a mean error in a change of 0.92 eV, against a bar of 0.35 and 1.76 for predicting no change", "least_change_taken_as_resolved": "0.95 eV"}, "conduction offset": {"bar": "missed, with a mean error in a change of 0.70 eV, against a bar of 0.35 and 1.42 for predicting no change", "least_change_taken_as_resolved": "0.95 eV"}}}, "known_limit": "Our DFT code often warns that a k-mesh, which is shifted off Γ, lacks the crystal's symmetry. For 107 bulk crystals with that warning, the HSE06 gaps were within 0.1 eV of VASP's. Its effect on the slabs is untested.", "warnings": ["Only those faces of PdSe that have small cells were tried, so it may have one of lower energy.", "Nothing tests how far the two crystals would react in time, or whether this interface could be grown. Other faces, endings or oxygen contents can give very different values."], "caution": "Some of these results are doubtful; see the notes after them.", "substrate": {"formula": "BAs", "space_group": "F-43m", "lattice_lengths_A": [4.78, 4.78, 4.78], "face": "(111)B", "cells_in_the_ending": 4, "outer_planes_before_relaxing": "B, As₄ at 2.1 Å, B₄ at 2.8 Å", "on_the_relaxed_bare_face": "each element's outermost atom lies at a depth of 0.0 Å for B and 0.5 Å for As", "hse06_gap_eV": 1.75, "r2scan_rvv10_gap_without_spin_orbit_coupling_eV": 1.34, "spin_orbit_coupling_included": true, "bare_ionisation_energy_eV": 5.31, "bare_electron_affinity_eV": 3.55}, "film": {"formula": "PdSe", "space_group": "P4_2/mbc", "lattice_lengths_A": [11.649, 11.649, 7.026], "face": "(100)", "cells_in_the_ending": 1, "outer_planes_before_relaxing": "Pd, Se₂ at 0.6 Å, Pd₂ at 1.1 Å, Pd₂Se₄ at 1.5 Å", "on_the_relaxed_bare_face": "each element's outermost atom lies at a depth of 0.0 Å for Se and 0.2 Å for Pd", "note": "The lattice lengths are the unstrained crystal's, and the bare levels the strained film's.", "hse06_gap_eV": 0.91, "r2scan_rvv10_gap_without_spin_orbit_coupling_eV": 0.36, "spin_orbit_coupling_included": true, "bare_ionisation_energy_eV": 5.92, "bare_electron_affinity_eV": 5.01}, "fit": "1 cell of PdSe(100) on 8 of BAs(111)B, with [001] along [10-1], in 79.2 Å² and 224 atoms; the film is strained by +0.5% and −3.8% in the plane and +2.0% along its normal", "values": {"valence_offset_eV": -0.36, "conduction_offset_eV": -1.21, "work_of_separation_J_per_m2": 1.79, "shortest_distance_across_A": 1.99, "interface_dipole_eV": 0.25, "alignment": "staggered (type II), with the lower conduction edge in PdSe and the higher valence edge in BAs"}, "standard_errors": {}, "definitions": {"valence_offset_eV": "The film's valence edge less the substrate's.", "conduction_offset_eV": "The film's conduction edge less the substrate's.", "work_of_separation_J_per_m2": "The energy to part the interface into two relaxed slabs, with the film still strained.", "shortest_distance_across_A": "The shortest distance between an atom of the substrate and one of the film.", "interface_dipole_eV": "How far joining raises the film's levels against the substrate's, from where a common vacuum level puts them."}, "search": ["the learned potential PET-MAD, with D3's dispersion, relaxed 64 placings of 4 pairs of endings, and has a work of separation of 1.98 J/m² for this one", "BAs(111)B is made neutral by a partly filled outer plane, and ends, before relaxing and in 4 cells of its face, in B, As₄ at 2.1 Å, B₄ at 2.8 Å", "PdSe ends, before relaxing and in one cell of its face, in Pd, Se₂ at 0.6 Å, Pd₂ at 1.1 Å, Pd₂Se₄ at 1.5 Å"], "other_endings": ["in the same DFT with PdSe ending in Pd, Pd₂Se₄ at 0.7 Å, Pd₂ at 1.1 Å, Se₂ at 1.5 Å, which ranks 0.06 J/m² behind: valence offset −0.59 eV, conduction offset −1.44 eV, dipole +0.16 eV and work of separation 1.66 J/m², with a bare ionisation energy of 6.06 eV for PdSe and Se–B nearest across (its joined cell's furthest atom, of Pd, moved 0.50 Å; less sure, for a field in a slab, states deep in a bare slab's gap and a rearranged bare slab)", "in the same DFT with BAs ending in As₃, B₄ at 0.7 Å, As₄ at 2.8 Å, which ranks 0.35 J/m² behind: valence offset −0.37 eV, conduction offset −1.22 eV, dipole −0.35 eV and work of separation 1.35 J/m², with a bare ionisation energy of 5.90 eV for BAs and Pd–B nearest across (its joined cell's furthest atom, of B, moved 0.85 Å; less sure, for a field in a slab, next to no gap in the joined cell and states deep in a bare slab's gap)"], "bonding": "shortest distance across 1.99 Å (Se–B, the film's atom first); contacts within 1.17 times their covalent radii and 0.7 Å of both atoms' shortest: Se–B 6.3 per nm² at 1.99–2.05 Å, Pd–B 1.3 per nm² at 2.10 Å, Se–As 1.3 per nm² at 2.44 Å, Pd–As 6.3 per nm² at 2.47–2.56 Å", "structure": {"cell_A": [[6.761, 0.0, 0.0], [0.0, 11.71, 0.0], [0.0, 0.0, 57.6]], "symbols": "B B B As As As As B B B B As As As As B B B B As As As As B B B B As As As As B B B B As As As As B B B B As As As As B B B B As As As As B B B B As As As As B B B B As As As As B B B B As As As As B B B B As As As As B B B B As As As As B B B B As As As As B B B B As As As As B B B B As As As As B B B B As As As As B Pd Se Se Pd Pd Pd Pd Se Se Se Se Pd Pd Se Se Se Se Pd Pd Pd Pd Se Se Pd Pd Se Se Pd Pd Pd Pd Se Se Se Se Pd Pd Se Se Se Se Pd Pd Pd Pd Se Se Pd Pd Se Se Pd Pd Pd Pd Se Se Se Se Pd Pd Se Se Se Se Pd Pd Pd Pd Se Se Pd Pd Se Se Pd Pd Pd Pd Se Se Se Se Pd Pd Se Se Se Se Pd Pd Pd Pd Se Se Pd", "substrate_atoms": 128, "positions_from_the_learned_potential_A": [[0.07, 3.87, 6.88], [1.69, 1.06, 6.88], [3.32, 3.87, 6.88], [3.5, 1.89, 7.02], [1.69, 5.02, 7.02], [6.65, 1.89, 7.03], [5.07, 4.88, 7.08], [1.69, 4.89, 9.17], [3.39, 1.95, 9.17], [5.07, 4.88, 9.23], [6.76, 1.95, 9.17], [5.07, 2.93, 9.88], [6.76, 0.0, 9.88], [1.69, 2.93, 9.86], [3.39, 0.0, 9.88], [0.0, 0.0, 11.94], [5.07, 2.93, 11.94], [3.38, -0.0, 11.94], [1.69, 2.93, 11.94], [0.0, 3.9, 12.63], [1.69, 0.98, 12.63], [3.38, 3.9, 12.63], [5.07, 0.98, 12.63], [1.69, 0.98, 14.7], [0.0, 3.9, 14.7], [5.07, 0.98, 14.7], [3.38, 3.9, 14.7], [1.69, 4.88, 15.39], [3.38, 1.95, 15.39], [5.07, 4.88, 15.39], [0.0, 1.95, 15.39], [3.38, 1.95, 17.46], [1.69, 4.88, 17.46], [0.0, 1.95, 17.46], [5.07, 4.88, 17.46], [0.0, 0.0, 18.15], [5.07, 2.93, 18.15], [3.38, -0.0, 18.15], [1.69, 2.93, 18.15], [5.07, 2.93, 20.22], [3.38, 5.85, 20.22], [1.69, 2.93, 20.22], [0.0, 5.85, 20.22], [1.69, 0.98, 20.91], [0.0, 3.9, 20.91], [5.07, 0.98, 20.91], [3.38, 3.9, 20.91], [6.76, 3.88, 22.96], [1.68, 0.96, 22.99], [3.37, 3.87, 22.97], [5.07, 0.97, 22.98], [3.39, 1.92, 23.69], [1.69, 4.88, 23.63], [6.75, 1.94, 23.69], [5.06, 4.87, 23.6], [1.72, 4.87, 25.7], [3.4, 1.9, 25.77], [5.07, 4.85, 25.63], [6.75, 1.93, 25.79], [5.06, 2.95, 26.42], [3.42, 5.91, 26.25], [1.71, 2.9, 26.35], [6.76, 5.83, 26.23], [1.81, 2.96, 28.36], [3.45, 9.72, 6.88], [5.07, 6.91, 6.88], [6.7, 9.73, 6.88], [0.11, 7.75, 7.02], [5.07, 10.87, 7.02], [3.27, 7.74, 7.03], [1.69, 10.74, 7.08], [5.07, 10.74, 9.17], [0.01, 7.8, 9.17], [1.69, 10.74, 9.23], [3.38, 7.8, 9.17], [1.69, 8.78, 9.88], [3.38, 5.86, 9.88], [5.07, 8.79, 9.86], [0.01, 5.86, 9.88], [3.38, 5.85, 11.94], [1.69, 8.78, 11.94], [0.0, 5.85, 11.94], [5.07, 8.78, 11.94], [3.38, 9.76, 12.63], [5.07, 6.83, 12.63], [0.0, 9.76, 12.63], [1.69, 6.83, 12.63], [5.07, 6.83, 14.7], [3.38, 9.76, 14.7], [1.69, 6.83, 14.7], [0.0, 9.76, 14.7], [5.07, 10.73, 15.39], [6.76, 7.81, 15.39], [1.69, 10.73, 15.39], [3.38, 7.81, 15.39], [0.0, 7.81, 17.46], [5.07, 10.73, 17.46], [3.38, 7.81, 17.46], [1.69, 10.73, 17.46], [3.38, 5.85, 18.15], [1.69, 8.78, 18.15], [0.0, 5.85, 18.15], [5.07, 8.78, 18.15], [1.69, 8.78, 20.22], [0.0, 0.0, 20.22], [5.07, 8.78, 20.22], [3.38, -0.0, 20.22], [5.07, 6.83, 20.91], [3.38, 9.76, 20.91], [1.69, 6.83, 20.91], [0.0, 9.76, 20.91], [3.38, 9.78, 22.98], [5.06, 6.83, 22.94], [6.75, 9.77, 22.99], [1.68, 6.84, 22.96], [6.74, 7.8, 23.62], [5.07, 10.75, 23.71], [3.38, 7.83, 23.6], [1.68, 10.73, 23.72], [5.07, 10.78, 25.81], [6.74, 7.82, 25.68], [1.68, 10.74, 25.84], [3.38, 7.85, 25.62], [1.68, 8.73, 26.36], [6.76, 0.0, 26.59], [5.05, 8.81, 26.4], [3.37, 11.68, 26.59], [4.96, 8.64, 28.44], [1.52, 2.1, 50.44], [3.23, 0.02, 50.72], [6.58, 0.01, 50.72], [4.91, 1.77, 50.17], [4.9, 10.05, 49.79], [3.48, 6.02, 49.69], [6.32, 6.02, 49.68], [6.69, 8.39, 49.81], [3.11, 8.39, 49.81], [6.53, 3.51, 49.66], [3.29, 3.5, 49.67], [1.52, 11.69, 48.89], [1.52, 8.87, 47.99], [3.21, 5.63, 47.31], [6.58, 5.63, 47.31], [3.09, 0.73, 47.16], [6.71, 0.73, 47.16], [6.48, 3.2, 47.2], [3.32, 3.2, 47.2], [4.9, 10.86, 46.89], [4.9, 7.23, 46.76], [6.47, 9.07, 46.33], [3.33, 9.07, 46.33], [1.52, 6.17, 45.72], [1.52, 0.31, 45.32], [6.44, 3.24, 44.71], [3.35, 3.24, 44.71], [4.9, 1.39, 44.27], [4.9, 5.05, 44.13], [3.19, 9.06, 43.87], [6.6, 9.06, 43.87], [3.05, 6.61, 43.84], [6.75, 6.6, 43.84], [6.6, 11.51, 43.68], [3.2, 11.51, 43.67], [1.52, 3.02, 43.11], [1.52, 6.06, 42.0], [3.2, 9.28, 41.42], [6.59, 9.28, 41.42], [6.75, 2.48, 41.26], [3.04, 2.48, 41.26], [6.6, 0.02, 41.23], [3.2, 0.03, 41.23], [4.9, 4.03, 40.98], [4.9, 7.69, 40.84], [3.35, 5.84, 40.39], [6.44, 5.84, 40.39], [1.52, 8.77, 39.78], [1.52, 2.92, 39.38], [3.35, 11.7, 38.77], [6.44, 11.69, 38.77], [4.9, 1.83, 38.32], [4.9, 9.89, 38.19], [3.2, 5.88, 37.93], [6.6, 5.88, 37.93], [6.75, 8.34, 37.9], [3.04, 8.33, 37.9], [6.6, 3.43, 37.74], [3.2, 3.43, 37.74], [1.52, 0.21, 37.16], [1.52, 8.88, 36.06], [3.2, 5.66, 35.49], [6.6, 5.66, 35.49], [3.05, 0.75, 35.32], [6.75, 0.75, 35.32], [6.6, 3.21, 35.29], [3.2, 3.21, 35.29], [4.9, 10.9, 35.03], [4.9, 7.25, 34.89], [6.45, 9.1, 34.45], [3.35, 9.1, 34.45], [1.52, 6.17, 33.84], [1.55, 0.3, 33.4], [6.47, 3.19, 32.85], [3.42, 3.14, 32.89], [4.95, 1.32, 32.33], [4.89, 4.98, 32.3], [3.42, 9.0, 31.99], [6.4, 9.11, 31.95], [3.09, 6.57, 32.03], [6.57, 6.7, 32.15], [6.67, 11.51, 31.66], [3.25, 11.41, 31.72], [1.6, 2.81, 31.36], [1.31, 5.8, 30.51], [3.32, 9.07, 29.5], [6.57, 9.26, 29.44], [0.18, 2.39, 29.4], [3.22, 2.05, 29.52], [0.06, 11.68, 29.11], [3.18, 11.47, 29.13], [4.95, 3.67, 28.86], [4.11, 6.72, 28.53], [2.7, 4.73, 28.94], [6.38, 5.81, 28.64], [1.52, 7.7, 28.59]], "relaxed_positions_A": [[0.07, 3.87, 6.88], [1.69, 1.06, 6.88], [3.32, 3.87, 6.88], [3.5, 1.89, 7.02], [1.69, 5.02, 7.02], [6.65, 1.89, 7.03], [5.07, 4.88, 7.08], [1.69, 4.89, 9.17], [3.39, 1.95, 9.17], [5.07, 4.88, 9.23], [6.76, 1.95, 9.17], [5.07, 2.93, 9.88], [6.76, 0.0, 9.88], [1.69, 2.93, 9.86], [3.39, 0.0, 9.88], [0.0, 0.0, 11.94], [5.07, 2.93, 11.94], [3.38, 0.0, 11.94], [1.69, 2.93, 11.94], [0.0, 3.9, 12.63], [1.69, 0.98, 12.63], [3.38, 3.9, 12.63], [5.07, 0.98, 12.63], [1.69, 0.98, 14.7], [0.0, 3.9, 14.7], [5.07, 0.98, 14.7], [3.38, 3.9, 14.7], [1.69, 4.88, 15.39], [3.38, 1.95, 15.39], [5.07, 4.88, 15.39], [0.0, 1.95, 15.39], [3.38, 1.95, 17.46], [1.69, 4.88, 17.46], [0.0, 1.95, 17.46], [5.07, 4.88, 17.46], [0.0, 0.0, 18.15], [5.07, 2.93, 18.15], [3.38, 0.0, 18.15], [1.69, 2.93, 18.15], [5.07, 2.93, 20.22], [3.38, 5.85, 20.22], [1.69, 2.93, 20.22], [0.0, 5.85, 20.22], [1.69, 0.98, 20.91], [0.0, 3.9, 20.91], [5.07, 0.98, 20.91], [3.38, 3.9, 20.91], [6.76, 3.89, 22.97], [1.69, 0.96, 23.0], [3.37, 3.88, 22.97], [5.07, 0.97, 22.98], [3.39, 1.92, 23.69], [1.69, 4.88, 23.64], [6.76, 1.94, 23.69], [5.05, 4.87, 23.6], [1.72, 4.87, 25.71], [3.4, 1.91, 25.78], [5.04, 4.85, 25.64], [6.75, 1.94, 25.79], [5.06, 2.96, 26.45], [3.41, 5.92, 26.31], [1.71, 2.91, 26.38], [6.73, 5.83, 26.22], [1.82, 2.96, 28.41], [3.45, 9.72, 6.88], [5.07, 6.91, 6.88], [6.7, 9.73, 6.88], [0.11, 7.75, 7.02], [5.07, 10.87, 7.02], [3.27, 7.74, 7.03], [1.69, 10.74, 7.08], [5.07, 10.74, 9.17], [0.01, 7.8, 9.17], [1.69, 10.74, 9.23], [3.38, 7.8, 9.17], [1.69, 8.78, 9.88], [3.38, 5.86, 9.88], [5.07, 8.79, 9.86], [0.01, 5.86, 9.88], [3.38, 5.85, 11.94], [1.69, 8.78, 11.94], [0.0, 5.85, 11.94], [5.07, 8.78, 11.94], [3.38, 9.76, 12.63], [5.07, 6.83, 12.63], [0.0, 9.76, 12.63], [1.69, 6.83, 12.63], [5.07, 6.83, 14.7], [3.38, 9.76, 14.7], [1.69, 6.83, 14.7], [0.0, 9.76, 14.7], [5.07, 10.73, 15.39], [6.76, 7.81, 15.39], [1.69, 10.73, 15.39], [3.38, 7.81, 15.39], [0.0, 7.81, 17.46], [5.07, 10.73, 17.46], [3.38, 7.81, 17.46], [1.69, 10.73, 17.46], [3.38, 5.85, 18.15], [1.69, 8.78, 18.15], [0.0, 5.85, 18.15], [5.07, 8.78, 18.15], [1.69, 8.78, 20.22], [0.0, 0.0, 20.22], [5.07, 8.78, 20.22], [3.38, 0.0, 20.22], [5.07, 6.83, 20.91], [3.38, 9.76, 20.91], [1.69, 6.83, 20.91], [0.0, 9.76, 20.91], [3.38, 9.79, 22.98], [5.06, 6.83, 22.95], [6.75, 9.77, 22.99], [1.69, 6.84, 22.96], [6.74, 7.81, 23.63], [5.07, 10.75, 23.71], [3.38, 7.83, 23.61], [1.68, 10.73, 23.72], [5.07, 10.78, 25.8], [6.73, 7.81, 25.7], [1.67, 10.73, 25.85], [3.37, 7.85, 25.64], [1.67, 8.72, 26.41], [6.76, 0.01, 26.59], [5.04, 8.81, 26.41], [3.37, 11.68, 26.59], [4.98, 8.64, 28.47], [1.55, 2.14, 50.49], [3.26, 0.06, 50.77], [6.62, 0.05, 50.77], [4.95, 1.81, 50.22], [4.93, 10.09, 49.84], [3.51, 6.06, 49.74], [6.35, 6.06, 49.74], [6.72, 8.43, 49.86], [3.14, 8.43, 49.86], [6.56, 3.55, 49.72], [3.32, 3.54, 49.72], [1.56, 11.73, 48.94], [1.55, 8.91, 48.04], [3.25, 5.66, 47.36], [6.61, 5.67, 47.36], [3.12, 0.77, 47.21], [6.74, 0.77, 47.21], [6.51, 3.24, 47.25], [3.35, 3.24, 47.25], [4.93, 10.9, 46.94], [4.93, 7.27, 46.81], [6.5, 9.1, 46.38], [3.36, 9.1, 46.38], [1.55, 6.21, 45.77], [1.55, 0.35, 45.37], [6.47, 3.28, 44.76], [3.38, 3.28, 44.76], [4.93, 1.43, 44.32], [4.93, 5.09, 44.18], [3.23, 9.1, 43.92], [6.63, 9.1, 43.92], [3.08, 6.64, 43.89], [6.78, 6.64, 43.89], [6.63, 11.55, 43.73], [3.23, 11.55, 43.72], [1.55, 3.06, 43.16], [1.55, 6.1, 42.05], [3.23, 9.32, 41.47], [6.63, 9.32, 41.47], [6.78, 2.52, 41.31], [3.07, 2.52, 41.31], [6.63, 0.06, 41.28], [3.23, 0.06, 41.28], [4.93, 4.07, 41.03], [4.93, 7.72, 40.89], [3.38, 5.88, 40.44], [6.48, 5.88, 40.44], [1.55, 8.8, 39.83], [1.55, 2.95, 39.43], [3.38, 11.73, 38.82], [6.48, 11.73, 38.82], [4.93, 1.87, 38.37], [4.93, 9.92, 38.24], [3.23, 5.92, 37.98], [6.63, 5.92, 37.98], [6.78, 8.38, 37.95], [3.08, 8.37, 37.95], [6.63, 3.47, 37.79], [3.23, 3.46, 37.79], [1.55, 0.24, 37.21], [1.55, 8.92, 36.11], [3.23, 5.7, 35.54], [6.63, 5.69, 35.54], [3.08, 0.79, 35.37], [6.78, 0.79, 35.37], [6.63, 3.24, 35.34], [3.23, 3.24, 35.34], [4.93, 10.94, 35.08], [4.93, 7.29, 34.94], [6.48, 9.14, 34.5], [3.38, 9.13, 34.5], [1.55, 6.21, 33.89], [1.58, 0.32, 33.43], [6.52, 3.22, 32.89], [3.45, 3.17, 32.94], [4.99, 1.35, 32.39], [4.92, 5.02, 32.36], [3.47, 9.02, 32.04], [6.42, 9.15, 32.0], [3.11, 6.59, 32.05], [6.6, 6.74, 32.19], [6.7, 11.53, 31.68], [3.29, 11.43, 31.75], [1.65, 2.75, 31.39], [1.3, 5.78, 30.57], [3.36, 9.08, 29.56], [6.6, 9.24, 29.47], [0.2, 2.37, 29.45], [3.26, 2.03, 29.52], [0.06, 11.67, 29.12], [3.29, 11.47, 29.11], [4.98, 3.67, 28.91], [4.15, 6.72, 28.6], [2.72, 4.7, 29.02], [6.41, 5.8, 28.64], [1.57, 7.69, 28.66]], "largest_force_eV_per_A": 0.024}, "notes_on_the_results": {"warnings": ["The slab of BAs carries a field, by which its levels are put 0.25 eV higher at the interface than in its middle. The values are less sure for that.", "Alone, the slab of BAs has states deep in its gap, as a face that isn't fully reconstructed does. Its bare levels, the dipole and the work may therefore be far from a real surface's, and so may the line-up where the crystals hardly bond.", "The joined cell has next to no gap in r²SCAN, so the offsets depend on how the states there are filled.", "The joined cell has rearranged, moving an atom of Se in PdSe by 1.4 Å, and another search could end elsewhere.", "Alone, the slab of BAs has rearranged, moving an atom of B by 2.4 Å. Its bare levels are that slab's, and the work is measured against it."]}, "run_times": ["structure search with the learned potential PET-MAD and D3 (224 atoms): 658 s on 16 vCPUs (Intel Xeon).", "r²SCAN+rVV10 potentials and edges of a bulk crystal in our DFT code, 2 runs (2 to 48 atoms): 4 to 15 s each on 16 vCPUs (AMD EPYC).", "HSE06 band edges of a bulk crystal in our DFT code (2 atoms): 8 s on 16 vCPUs (Intel Xeon).", "HSE06 band edges of a bulk crystal in our DFT code (48 atoms): 32 s on 60 vCPUs (AMD EPYC).", "r²SCAN+rVV10 relaxation of a slab in our DFT code, 7 runs (96 to 224 atoms): 325 to 3,308 s each on 16 vCPUs (Intel Xeon).", "r²SCAN+rVV10 single point of a slab in our DFT code, 7 runs (96 to 224 atoms): 92 to 877 s each on 16 vCPUs (Intel Xeon)."]}